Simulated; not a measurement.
{"property": "how strain changes a point defect's energies", "host": "monoclinic HfO2", "formula": "HfO2", "defect": "C on a site of O paired with C on a site of O", "symbol": "C_O–C_O", "method": "Plane-wave PAW DFT, in a supercell of 144 sites with one k-point away from Γ, Gaussian smearing of 0.01 eV and no symmetry, at 0 K and without vibrations, dispersion or spin–orbit coupling. Each charge starts from its own lowest site, structure and spin, which a search of many sites, rebonded shapes and random moves had found in r²SCAN and HSE06, without strain and with an older build. HSE06 relaxed the atoms to 0.005 eV/Å without strain, and to 0.01 at each strain of the series. DD-r²SCAN and r²SCAN each moved the atoms again, without strain. Each method has its own lattice and elastic constants, and its cutoff's middle is 510 eV in HSE06, 570 eV in DD-r²SCAN and 570 eV in r²SCAN. DD-r²SCAN is a dielectric-dependent global hybrid on r²SCAN, whose 22.0% of exact exchange is the inverse of r²SCAN's optical permittivity. Each relaxed cell was searched for lower electronic states, with an open shell's net spin held. A strained one starts from the unstrained structure and magnetic order, so another form may come lower under strain. Dipoles come from the stress less the perfect supercell's, averaged over the defect's own symmetry. Charged formation energies have Kumagai and Oba's correction, with r²SCAN's static permittivity and its slope in the strain. Their dipoles take the band edge's own slope, in place of the program's estimated offset.", "known_error": "Against measurements, and as a share of their mean size, HSE06 missed the volumes of 12 dopants in Si, Ge, GaAs and diamond by 20% on average, the pressure shifts of 16 levels in Si, Ge, GaAs and InP by 19%, and the traceless dipoles of 6 defects in Si and diamond by 26%, with every clear sign right. Most of those levels' shifts are largely the band's own. No other host was checked, and so no oxide or nitride.", "definitions": "Strain and stress are positive in tension. The conventional cell's a lies along x and its b in the plane of x and y, and tensors are listed as xx, yy, zz, yz, xz and xy. The elastic dipole is minus the formation energy's slope in the strain, with the atoms' chemical potentials fixed. The relaxation volume is that energy's slope in the pressure, where 1 Å³ is 6.24 meV/GPa. It's the crystal's change of volume at a fixed number of sites. An atom's listed neighbours are only its nearest, and may leave out bonds that are over about a tenth longer. A charged defect's values depend on where its electrons go, and have the Fermi level tied to the valence band's top unless they name the conduction band. Where a strain splits either edge, dipoles and slopes take its mean, while the series takes the highest valence state and the lowest conduction one. Under biaxial strain the crystal is a film on the named plane with a free face, and under uniaxial stress a bar along the named direction with free sides, both by linear elasticity. The values hold only for the printed form and its copies under the host's symmetry. Any form on an unlike site or along an unlike bond wasn't strained, though it can lie close in energy and have slopes of the other sign.", "notes": ["By the search it can also take the charge -4, -2, -1, +4, +6 and +8, at which it wasn't strained.", "All the methods share a supercell and k-point that needn't have the host's symmetry. Where an unpaired electron has nearly equal orbitals to choose from, that can pick one or turn the dipole."], "host_crystal": {"space_group": "P2_1/c", "a_b_c_Å": {"HSE06": [5.127, 5.174, 5.302], "DD-r²SCAN": [5.102, 5.164, 5.274], "r²SCAN": [5.113, 5.182, 5.295]}, "β_in_HSE06_degrees": 99.6, "volume_per_atom_Å3": {"HSE06": 11.56, "DD-r²SCAN": 11.42, "r²SCAN": 11.53}, "bulk_modulus_GPa": {"HSE06": 209, "DD-r²SCAN": 202, "r²SCAN": 195}, "elastic_constants_in_HSE06_GPa": {"C11": 358, "C12": 180, "C13": 107, "C15": 45, "C22": 421, "C23": 174, "C25": -9, "C33": 305, "C35": 2, "C44": 97, "C46": -11, "C55": 101, "C66": 141}, "band_gap_eV": {"HSE06": 5.72, "DD-r²SCAN": 6.59, "r²SCAN": 4.59}, "gap_under_pressure_meV_per_GPa": {"HSE06": 0.4, "DD-r²SCAN": 7.8, "r²SCAN": 5.4}, "dipole_to_add_per_unit_charge_for_the_conduction_band_in_HSE06_eV": [0.9, 1.7, -2.1, 0.0, -2.7, 0.0]}, "states": [{"charge": 2, "net_spin_μB": 0, "structure_in_HSE06": {"point_group_within_0.1_Å": "1", "in_words": "One C lies between the sites, with 1 C at 1.24 Å and 1 Hf at 2.35 Å. One C has 1 C at 1.24 Å, and lies 0.93 Å from a site of O, which in the perfect crystal has 3 neighbours at a mean 2.08 Å. A site of O, which in the perfect crystal has 3 neighbours at a mean 2.08 Å, is empty, with 3 Hf at 2.21 to 2.34 Å from its middle. The host's other largest moves are Hf by 0.37 Å.", "nearest_atoms_Å": ["C 0.32 -1.05 0.20", "C 0.12 0.12 -0.15", "Hf 1.46 2.09 0.18", "Hf -1.16 1.64 -2.08", "Hf -1.94 -0.62 0.70"]}, "Bader_charges_and_volumes_in_HSE06": "C -0.67 e and 12.2 Å³; C -0.70 e and 12.2 Å³; the perfect host's Hf +2.77 e and 9.8 Å³; the perfect host's O -1.39 e and 12.5 Å³", "elastic_dipole_eV": {"HSE06": [4.8, 6.8, 4.3, 1.7, 1.2, 3.3], "DD-r²SCAN": [4.3, 7.1, 2.6, 1.7, 1.6, 3.5], "r²SCAN": [4.5, 6.5, 2.9, 1.6, 1.3, 3.4]}, "relaxation_volume_Å3": {"HSE06": 3.6, "DD-r²SCAN": 2.5, "r²SCAN": 2.9}, "relaxation_volume_with_the_Fermi_level_at_the_conduction_band_Å3": {"HSE06": 3.7, "DD-r²SCAN": 5.0, "r²SCAN": 4.6}, "slopes_of_the_formation_energy": {"meV_per_%_of_biaxial_strain": {"(0 0 1)": {"HSE06": -73, "DD-r²SCAN": -84, "r²SCAN": -78}}, "meV_per_%_of_strain_under_uniaxial_stress": {"[1 0 0]": {"HSE06": -11, "DD-r²SCAN": -4, "r²SCAN": -10}}}}, {"charge": 1, "net_spin_μB": 1, "structure_in_HSE06": {"point_group_within_0.04_Å": "1", "in_words": "One C has 1 C at 1.29 Å and 2 Hf at 2.22 to 2.33 Å, and lies 0.85 Å from a site of O, which in the perfect crystal has 3 neighbours at a mean 2.08 Å. One C lies between the sites, with 1 C at 1.29 Å and 1 Hf at 2.30 Å. A site of O, which in the perfect crystal has 3 neighbours at a mean 2.08 Å, is empty, with 3 Hf at 2.07 to 2.26 Å from its middle. The largest moments, in μB, are 0.21 on C, 0.21 on C and 0.21 on Hf.", "nearest_atoms_Å": ["C 0.19 -0.18 -0.12", "C -0.12 1.02 -0.47", "Hf 1.18 -2.32 -0.24", "Hf 0.70 -0.08 2.45", "Hf -2.04 0.20 0.29", "Hf 1.26 2.87 -0.18"]}, "Bader_charges_and_volumes_in_HSE06": "C -0.85 e and 12.5 Å³; C -0.91 e and 12.7 Å³", "elastic_dipole_eV": {"HSE06": [5.3, 1.8, 0.8, 2.6, 0.5, 3.5], "DD-r²SCAN": [5.4, 1.8, 0.2, 2.6, 0.8, 3.7], "r²SCAN": [5.4, 1.6, 0.6, 2.5, 0.5, 3.6]}, "relaxation_volume_Å3": {"HSE06": 2.0, "DD-r²SCAN": 1.8, "r²SCAN": 2.1}, "relaxation_volume_with_the_Fermi_level_at_the_conduction_band_Å3": {"HSE06": 2.1, "DD-r²SCAN": 3.1, "r²SCAN": 2.9}, "slopes_of_the_formation_energy": {"meV_per_%_of_biaxial_strain": {"(0 0 1)": {"HSE06": -61, "DD-r²SCAN": -68, "r²SCAN": -62}}, "meV_per_%_of_strain_under_uniaxial_stress": {"[1 0 0]": {"HSE06": -43, "DD-r²SCAN": -42, "r²SCAN": -44}}}}, {"charge": 0, "net_spin_μB": 0, "structure_in_HSE06": {"point_group_within_0.1_Å": "1", "in_words": "One C has 1 C at 1.38 Å and 2 Hf at 2.14 to 2.15 Å, and lies 0.68 Å from a site of O, which in the perfect crystal has 4 neighbours at a mean 2.20 Å. One C has 1 C at 1.38 Å and 2 Hf at 2.16 to 2.18 Å, and lies 0.50 Å from a site of O, which in the perfect crystal has 3 neighbours at a mean 2.08 Å. The host's other largest moves are Hf by 0.32 Å and Hf by 0.31 Å.", "nearest_atoms_Å": ["C 0.59 0.21 0.30", "C -0.59 -0.19 -0.28", "Hf -0.45 -0.97 1.75", "Hf 0.19 1.50 -1.37"]}, "Bader_charges_and_volumes_in_HSE06": "C -1.22 e and 13.1 Å³; C -0.97 e and 13.5 Å³", "elastic_dipole_eV": {"HSE06": [2.4, 13.6, 14.4, -6.4, -4.8, 0.9], "DD-r²SCAN": [2.6, 14.4, 14.4, -6.8, -4.9, 1.0], "r²SCAN": [2.4, 13.6, 13.6, -6.4, -4.7, 0.9]}, "relaxation_volume_Å3": {"HSE06": 8.0, "DD-r²SCAN": 8.4, "r²SCAN": 8.3}, "slopes_of_the_formation_energy": {"meV_per_%_of_biaxial_strain": {"(0 0 1)": {"HSE06": -44, "DD-r²SCAN": -47, "r²SCAN": -45}}, "meV_per_%_of_strain_under_uniaxial_stress": {"[1 0 0]": {"HSE06": 23, "DD-r²SCAN": 17, "r²SCAN": 17}}}}], "levels": [{"transition": "(+2/+1)", "above_the_valence_band_eV": {"HSE06": 3.54, "DD-r²SCAN": 3.97, "r²SCAN": 2.75}, "growth_of_its_distance_from_the_valence_band_meV_per_GPa": {"HSE06": -10, "DD-r²SCAN": -4, "r²SCAN": -5}, "growth_of_its_distance_from_the_conduction_band_meV_per_GPa": {"HSE06": 10, "DD-r²SCAN": 12, "r²SCAN": 10}}, {"transition": "(+1/0)", "notes": ["These charges' lowest forms are different centres, on unlike sites, along unlike axes or with their parts exchanged. So this level and its shifts hold only if the defect can move from one to the other."], "above_the_valence_band_eV": {"HSE06": 3.68, "DD-r²SCAN": 4.25, "r²SCAN": 3.0}, "growth_of_its_distance_from_the_valence_band_meV_per_GPa": {"HSE06": 37, "DD-r²SCAN": 41, "r²SCAN": 39}, "growth_of_its_distance_from_the_conduction_band_meV_per_GPa": {"HSE06": -37, "DD-r²SCAN": -33, "r²SCAN": -33}}], "agreement_of_the_methods": "Each of the defect's volumes and slopes has 3 methods. Of the 15 that aren't close to zero, they agree on every sign, and their range is a median 14% of the largest size. They agree on the order of the charges' volumes.", "series_in_HSE06": {"hydrostatic_pressure": {"volume_change_%": [-1.5, 0.0, 1.5], "pressure_GPa": [3.05, 0.0, -3.16], "band_gap_eV": [5.732, 5.718, 5.723], "charge_+2": {"change_in_formation_energy_meV": [52, 0, -89], "the_same_at_the_conduction_band_meV": [80, 0, -79], "mean_distance_from_C_to_its_1_nearest_C_Å": [1.24, 1.241, 1.242]}, "charge_+1": {"change_in_formation_energy_meV": [32, 0, -50], "the_same_at_the_conduction_band_meV": [46, 0, -45], "mean_distance_from_C_to_its_1_nearest_C_Å": [1.294, 1.294, 1.295]}, "charge_0": {"change_in_formation_energy_meV": [147, 0, -161], "mean_distance_from_C_to_its_1_nearest_C_Å": [1.379, 1.381, 1.383]}, "(+2/+1)_above_the_valence_band_eV": [3.522, 3.542, 3.581], "(+1/0)_between_different_centres_above_the_valence_band_eV": [3.798, 3.683, 3.572], "notes": ["At +1.5%, the two levels of the charge +1 are in reverse order, so these forms give it no stable range there, though another of its centres might."]}, "biaxial_strain_on_(0 0 1)": {"strain_%": [-2.0, -1.0, 0.0, 1.0, 2.0], "stress_GPa": [-8.91, -4.41, 0.0, 4.24, 8.28], "volume_change_per_unit_strain": 1.08, "band_gap_eV": [5.882, 5.782, 5.718, 5.67, 5.63], "rise_of_the_valence_top_beyond_its_mean_slope_meV": [-37, -8, 0, -7, -28], "charge_+2": {"change_in_formation_energy_meV": [70, 55, 0, -88, -205], "the_same_at_the_conduction_band_meV": [398, 182, 0, -185, -381], "mean_distance_from_C_to_its_1_nearest_C_Å": [1.238, 1.239, 1.241, 1.242, 1.244]}, "charge_+1": {"change_in_formation_energy_meV": [87, 52, 0, -70, -156], "the_same_at_the_conduction_band_meV": [251, 116, 0, -119, -244], "mean_distance_from_C_to_its_1_nearest_C_Å": [1.289, 1.292, 1.294, 1.297, 1.299]}, "charge_0": {"change_in_formation_energy_meV": [50, 36, 0, -51, -115], "mean_distance_from_C_to_its_1_nearest_C_Å": [1.374, 1.378, 1.381, 1.384, 1.385]}, "(+2/+1)_above_the_valence_band_eV": [3.559, 3.54, 3.542, 3.56, 3.591], "(+1/0)_between_different_centres_above_the_valence_band_eV": [3.645, 3.667, 3.683, 3.702, 3.724]}, "uniaxial_stress_along_[1 0 0]": {"strain_%": [-1.0, 0.0, 1.0], "stress_GPa": [-2.48, 0.0, 2.59], "volume_change_per_unit_strain": 0.49, "band_gap_eV": [5.737, 5.718, 5.7], "charge_+2": {"change_in_formation_energy_meV": [7, 0, -19], "the_same_at_the_conduction_band_meV": [44, 0, -55], "mean_distance_from_C_to_its_1_nearest_C_Å": [1.241, 1.241, 1.241]}, "charge_+1": {"change_in_formation_energy_meV": [40, 0, -48], "the_same_at_the_conduction_band_meV": [58, 0, -66], "mean_distance_from_C_to_its_1_nearest_C_Å": [1.294, 1.294, 1.295]}, "charge_0": {"change_in_formation_energy_meV": [-25, 0, 22], "mean_distance_from_C_to_its_1_nearest_C_Å": [1.379, 1.381, 1.382]}, "(+2/+1)_above_the_valence_band_eV": [3.575, 3.542, 3.513], "(+1/0)_between_different_centres_above_the_valence_band_eV": [3.619, 3.683, 3.752]}}, "run_times": ["HSE06 relaxation and search for lower states of the perfect supercell, in the DFT code (144 atoms): 42 s on one H200.", "HSE06 relaxation and search for lower states, in the DFT code, 3 runs (144 atoms): 2,268 to 3,315 s each on 16 vCPUs (AMD EPYC, AMD EPYC 9755, Intel Xeon).", "HSE06 relaxations and searches for lower states under strain of the perfect supercell, in the DFT code, 2 runs (144 atoms): 76 to 92 s each on one H200.", "HSE06 relaxations and searches for lower states under strain of the perfect supercell, in the DFT code (144 atoms): 138 s on one H100.", "HSE06 relaxations and searches for lower states under strain, in the DFT code, 3 runs (144 atoms): 17,214 to 22,236 s each on 16 vCPUs (Intel Xeon).", "DD-r²SCAN relaxation and search for lower states of the perfect supercell, in the DFT code (144 atoms): 56 s on one H200.", "DD-r²SCAN relaxation and search for lower states, in the DFT code, 3 runs (144 atoms): 64 to 92 s each on one H100.", "r²SCAN relaxation and search for lower states of the perfect supercell, in the DFT code (144 atoms): 178 s on 16 vCPUs (AMD EPYC).", "r²SCAN relaxation and search for lower states, in the DFT code, 3 runs (144 atoms): 450 to 619 s each on 16 vCPUs (AMD EPYC, Intel Xeon)."]}